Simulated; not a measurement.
{"material": "amorphous La₅₁Si₃₆Al₁₃ oxynitride with 20% N", "family": "silicate, aluminate and oxynitride glasses", "design": {"Al": 13, "Mg": 0, "Sr": 0, "La": 51, "Y": 0, "Sc": 0, "Ta": 0, "Ti": 0, "nitrogen": 20}, "nominal_atomic_percent": {"La": 20.18, "Si": 14.24, "Al": 5.14, "O": 48.34, "N": 12.09}, "method": "One small cell of this glass, which a learned potential quenched from the melt. r²SCAN in the DFT code relaxed the atoms without spin, in a cell whose volume the potential had set, and HSE06 was run on the result. A gap lies between a cell's highest filled and lowest empty levels at Γ, so tail and defect states count. The formation energy is from the elements' crystals and O₂ and N₂ molecules, with no correction. The quench is many orders of magnitude faster than any real melt's, and the glass has no hydrogen or pores, so a deposited film may be denser or lighter. This composition may crystallise, unmix or lose nitrogen when it is really melted.", "check_against_measurements": "None of these values has been checked against measurements.", "atoms_in_the_cell": {"Al": 4, "La": 16, "N": 10, "O": 39, "Si": 12}, "shows_crystalline_order": false, "formation_energy_ev_per_atom": -2.95, "r2scan_gap_ev": 3.488, "hse06_gap_ev": 4.473, "relaxation": {"converged": true, "steps": 7, "energy_change_ev": -0.14, "largest_force_left_ev_per_angstrom": 0.038}, "structure_from_the_learned_potential": {"cubic_cell_side_angstrom": 10.583, "positions_angstrom": {"Al": [[6.88, 4.15, 0.091], [2.61, 5.232, 6.651], [7.618, 4.479, 7.731], [0.183, 7.912, 0.913]], "La": [[9.503, 10.183, 3.519], [7.321, 1.349, 6.371], [3.927, 5.987, 3.271], [1.407, 0.709, 0.14], [1.905, 2.763, 4.224], [0.079, 6.526, 5.101], [8.704, 9.806, 9.929], [5.86, 2.554, 2.642], [5.035, 10.44, 9.074], [7.815, 8.48, 6.639], [0.107, 3.398, 8.037], [7.653, 6.902, 2.665], [1.366, 7.456, 8.651], [0.833, 4.695, 1.045], [3.92, 3.432, 9.21], [5.55, 6.84, 9.646]], "N": [[4.806, 0.532, 2.076], [10.258, 6.573, 10.41], [9.207, 0.067, 5.857], [9.941, 2.652, 2.751], [3.581, 9.785, 4.302], [3.721, 6.273, 7.701], [6.055, 5.186, 3.705], [2.974, 3.445, 6.7], [7.523, 5.827, 0.419], [5.925, 8.677, 3.072]], "O": [[0.553, 9.2, 10.352], [7.95, 7.589, 9.073], [7.88, 3.416, 4.52], [0.928, 5.642, 7.198], [2.387, 5.767, 4.976], [7.828, 2.827, 0.845], [3.329, 1.269, 9.724], [9.492, 5.286, 3.338], [5.823, 3.66, 6.082], [1.809, 7.16, 1.226], [1.877, 4.22, 9.672], [1.129, 8.547, 4.485], [10.412, 8.834, 7.393], [7.508, 5.5, 6.24], [2.859, 8.646, 6.671], [9.536, 0.641, 1.057], [0.098, 0.811, 8.214], [4.842, 7.619, 5.341], [6.528, 9.632, 0.491], [7.29, 10.474, 8.276], [10.363, 2.788, 0.031], [4.934, 1.639, 7.29], [2.827, 9.412, 1.633], [2.09, 0.952, 2.686], [8.929, 5.178, 8.665], [5.289, 3.737, 0.72], [5.357, 8.372, 7.792], [6.165, 9.876, 5.546], [8.763, 7.877, 4.646], [1.388, 0.088, 5.957], [8.425, 2.969, 7.484], [4.389, 7.073, 1.146], [4.281, 2.302, 4.598], [7.348, 0.436, 2.757], [10.471, 3.745, 5.195], [2.492, 4.224, 2.565], [9.485, 8.429, 1.946], [3.374, 8.45, 9.834], [6.328, 4.41, 8.944]], "Si": [[3.381, 10.53, 2.733], [2.229, 9.4, 5.3], [9.433, 3.743, 3.923], [6.759, 4.599, 5.074], [8.706, 6.298, 9.852], [3.139, 8.05, 0.815], [10.539, 10.429, 6.88], [4.199, 7.645, 6.878], [4.404, 2.724, 6.171], [5.187, 9.082, 4.532], [9.333, 2.256, 1.214], [6.17, 10.058, 2.074]]}}, "structure_relaxed_by_dft": {"cubic_cell_side_angstrom": 10.583, "positions_angstrom": {"Al": [[6.9, 4.157, 0.084], [2.626, 5.213, 6.642], [7.612, 4.464, 7.718], [0.166, 7.922, 0.883]], "La": [[9.535, 10.115, 3.562], [7.309, 1.355, 6.363], [3.941, 6.052, 3.293], [1.403, 0.72, 0.147], [1.937, 2.822, 4.219], [0.084, 6.517, 5.118], [8.646, 9.832, 9.989], [5.892, 2.544, 2.632], [4.99, 10.441, 9.04], [7.797, 8.501, 6.639], [0.097, 3.41, 8.038], [7.655, 6.886, 2.694], [1.347, 7.445, 8.655], [0.848, 4.723, 1.042], [3.936, 3.452, 9.212], [5.569, 6.843, 9.653]], "N": [[4.81, 0.522, 2.104], [10.257, 6.582, 10.374], [9.2, 0.047, 5.882], [9.964, 2.738, 2.727], [3.572, 9.772, 4.307], [3.752, 6.236, 7.693], [6.055, 5.151, 3.704], [2.97, 3.425, 6.716], [7.518, 5.85, 0.384], [5.879, 8.642, 3.064]], "O": [[0.519, 9.228, 10.342], [7.954, 7.61, 9.038], [7.875, 3.388, 4.527], [0.948, 5.636, 7.195], [2.392, 5.709, 4.962], [7.849, 2.823, 0.827], [3.342, 1.297, 9.751], [9.442, 5.317, 3.403], [5.835, 3.646, 6.124], [1.791, 7.181, 1.2], [1.892, 4.261, 9.657], [1.119, 8.547, 4.474], [10.432, 8.826, 7.404], [7.511, 5.49, 6.231], [2.846, 8.599, 6.65], [9.582, 0.666, 1.062], [0.13, 0.824, 8.21], [4.855, 7.611, 5.346], [6.47, 9.576, 0.491], [7.249, 10.498, 8.315], [10.386, 2.813, 0.017], [4.935, 1.639, 7.329], [2.84, 9.403, 1.64], [2.083, 0.944, 2.695], [8.932, 5.201, 8.621], [5.314, 3.739, 0.71], [5.348, 8.372, 7.785], [6.161, 9.896, 5.524], [8.748, 7.925, 4.638], [1.381, 0.071, 5.962], [8.44, 2.956, 7.504], [4.355, 7.053, 1.107], [4.308, 2.249, 4.629], [7.364, 0.378, 2.716], [10.465, 3.761, 5.211], [2.551, 4.249, 2.549], [9.467, 8.412, 1.92], [3.347, 8.484, 9.828], [6.335, 4.407, 8.94]], "Si": [[3.376, 10.528, 2.745], [2.22, 9.392, 5.303], [9.422, 3.756, 3.946], [6.752, 4.578, 5.085], [8.706, 6.312, 9.819], [3.129, 8.057, 0.798], [10.54, 10.426, 6.897], [4.203, 7.618, 6.878], [4.401, 2.706, 6.19], [5.18, 9.077, 4.534], [9.361, 2.277, 1.207], [6.147, 10.026, 2.078]]}}, "run_times": ["a learned potential's quench at 7 K/ps in LAMMPS, 4 melts to a run, 4 runs (397 to 399 atoms): 3,474 to 3,510 s each on 4 vCPUs (AMD EPYC).", "a learned potential's quench of 6 small cells in LAMMPS (81 atoms): 161 s on 4 vCPUs (AMD EPYC).", "r²SCAN relaxation, 6 runs (81 to 83 atoms): 37 to 197 s each on 16 vCPUs (AMD EPYC, Intel Xeon).", "r²SCAN single point, 6 runs (81 to 83 atoms): 6 to 12 s each on 16 vCPUs (AMD EPYC, Intel Xeon).", "HSE06 single point, 6 runs (81 to 83 atoms): 14 to 26 s each on 16 vCPUs (AMD EPYC)."]}